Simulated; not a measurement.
{"material": "Pnma SrZrO₃(010) on F-43m SiGe(110)", "family": "junctions of semiconductors and insulators", "design": {"substrate": "SiGe", "film": "SrZrO3", "fit": 1}, "method": "One abrupt interface between two stoichiometric slabs in vacuum, at 0 K, with the film strained to the substrate. Indices are on the axes of each space group's standard setting. Each crystal was relaxed beforehand in r²SCAN+rVV10 in VASP. The learned potential PET-MAD ranked its faces and endings, and with D3 chose the arrangement, and but for magnetic metals and some other magnets set the film's thinning and inner displacements and each slab's far face, which DFT holds as they are. r²SCAN+rVV10 in our DFT code (PAW, 480 eV, dipole correction) relaxed up to 6 Å on each side of the interface, and the same atoms of each slab alone, for up to three pairs of endings. The values are those of the pair with the highest work of separation less the cost of its two cuts, which is the potential's less what the bare slabs gain in DFT. Band edges are those of the unstrained bulk crystals in HSE06, plus any spin–orbit shift from r²SCAN in VASP, lined up by the atoms' potentials in each slab's middle, and followed to the interface along any field there.", "check_against_measurements": {"summary": "The valence offsets were compared with published measurements on 103 pairs, whatever face was measured, and the conduction offsets on 40, many of them derived from measured gaps. They were 0.91 and 0.93 eV off (root mean square). Half of the valence offsets were within 0.38 eV, but 19 missed by over 1 eV, and the worst by 3.9 eV. Sorted afterwards, those with a face that is said to be made neutral by a partly filled plane, or with a warning of a field, did no better than predicting no change, and those with a gap of over 6 eV were about 1.2 eV off. The work and the dipole are unchecked. About a fifth of the library was added after this comparison: most of its magnets, ordered alloys and semimetals, every crystal of over 24 atoms, and those with Pr, Nd or a noble gas.", "properties": {"valence offset": {"bar": "missed, with a mean error in a change of 0.92 eV, against a bar of 0.35 and 1.76 for predicting no change", "least_change_taken_as_resolved": "0.95 eV"}, "conduction offset": {"bar": "missed, with a mean error in a change of 0.70 eV, against a bar of 0.35 and 1.42 for predicting no change", "least_change_taken_as_resolved": "0.95 eV"}}}, "known_limit": "Our DFT code often warns that a k-mesh, which is shifted off Γ, lacks the crystal's symmetry. For 107 bulk crystals with that warning, the HSE06 gaps were within 0.1 eV of VASP's. Its effect on the slabs is untested.", "warnings": ["Nothing tests how far the two crystals would react in time, or whether this interface could be grown. Other faces, endings or oxygen contents can give very different values."], "caution": "Some of these results are doubtful; see the notes after them.", "substrate": {"formula": "SiGe", "space_group": "F-43m", "lattice_lengths_A": [5.53, 5.53, 5.53], "face": "(110)", "cells_in_the_ending": 1, "outer_planes_before_relaxing": "SiGe, SiGe at 2.0 Å", "on_the_relaxed_bare_face": "each element's outermost atom lies at a depth of 0.0 Å for Ge and 0.8 Å for Si", "hse06_gap_eV": 1.01, "r2scan_rvv10_gap_without_spin_orbit_coupling_eV": 0.72, "spin_orbit_coupling_included": true, "bare_ionisation_energy_eV": 5.11, "bare_electron_affinity_eV": 4.1}, "film": {"formula": "SrZrO3", "space_group": "Pnma", "lattice_lengths_A": [5.826, 8.203, 5.782], "face": "(010)", "cells_in_the_ending": 1, "outer_planes_before_relaxing": "O₂, Zr₂ at 0.3 Å, O₂ at 0.6 Å, Sr₂O₂ at 2.4 Å", "on_the_relaxed_bare_face": "each element's outermost atom lies at a depth of 0.0 Å for O, 0.3 Å for Zr and 2.2 Å for Sr", "note": "The lattice lengths are the unstrained crystal's, and the bare levels the strained film's.", "hse06_gap_eV": 5.3, "r2scan_rvv10_gap_without_spin_orbit_coupling_eV": 4.28, "spin_orbit_coupling_included": true, "bare_ionisation_energy_eV": 6.86, "bare_electron_affinity_eV": 1.56}, "fit": "2 cells of SrZrO₃(010) on 3 of SiGe(110), with [001] along [001], in 64.9 Å² and 178 atoms; the film is strained by +0.7% and −4.3% in the plane and +1.5% along its normal", "values": {"valence_offset_eV": -3.41, "conduction_offset_eV": 0.88, "work_of_separation_J_per_m2": 1.38, "shortest_distance_across_A": 1.7, "interface_dipole_eV": -1.66, "alignment": "straddling (type I), with the lower conduction edge in SiGe and the higher valence edge in SiGe"}, "standard_errors": {}, "definitions": {"valence_offset_eV": "The film's valence edge less the substrate's.", "conduction_offset_eV": "The film's conduction edge less the substrate's.", "work_of_separation_J_per_m2": "The energy to part the interface into two relaxed slabs, with the film still strained.", "shortest_distance_across_A": "The shortest distance between an atom of the substrate and one of the film.", "interface_dipole_eV": "How far joining raises the film's levels against the substrate's, from where a common vacuum level puts them."}, "search": ["the learned potential PET-MAD, with D3's dispersion, relaxed 32 placings of 2 pairs of endings, and has a work of separation of 1.42 J/m² for this one", "SiGe ends, before relaxing and in one cell of its face, in SiGe, SiGe at 2.0 Å", "SrZrO₃ ends, before relaxing and in one cell of its face, in O₂, Zr₂ at 0.3 Å, O₂ at 0.6 Å, Sr₂O₂ at 2.4 Å", "the far face of SiGe, away from the interface, is capped with hydrogen, which the count of atoms includes"], "other_endings": ["in the same DFT with SrZrO₃ ending in Sr₂O₂, O₂ at 1.7 Å, Zr₂ at 2.1 Å, O₂ at 2.4 Å, which ranks 0.47 J/m² behind: valence offset −3.32 eV, conduction offset +0.98 eV, dipole −3.35 eV and work of separation 0.90 J/m², with a bare ionisation energy of 5.08 eV for SrZrO₃ and O–Si nearest across (its joined cell's furthest atom, of Si, moved 1.42 Å; less sure, for a field in a slab, next to no gap in the joined cell, states deep in a bare slab's gap and a rearranged joined cell)"], "bonding": "shortest distance across 1.70 Å (O–Si, the film's atom first); contacts within 1.17 times their covalent radii and 0.7 Å of both atoms' shortest: O–Si 3.1 per nm² at 1.70 Å, Zr–Ge 7.7 per nm² at 2.75–3.36 Å, Zr–Si 1.5 per nm² at 3.02 Å", "structure": {"cell_A": [[0.0, 5.53, 0.0], [-11.732, 0.0, 0.0], [0.0, 0.0, 57.6]], "symbols": "Ge Si Ge Si Ge Si Ge Si Ge Si Ge Si Ge Si Ge Si Ge Si Ge Si Ge Si Ge Si H H Ge Si Ge Si Ge Si Ge Si Ge Si Ge Si Ge Si Ge Si Ge Si Ge Si Ge Si Ge Si H H Ge Si Ge Si Ge Si Ge Si Ge Si Ge Si Ge Si Ge Si Ge Si Ge Si Ge Si Ge Si H H Sr Sr O O O O Zr Zr O O Sr Sr O O O O Zr Zr O O Sr Sr O O O O Zr Zr O O Sr Sr O O O O Zr Zr O O Sr Sr O O O O Zr Zr O O Sr Sr O O O O Zr Zr O O Sr Sr O O O O Zr Zr O O Sr Sr O O O O Zr Zr O O Sr Sr O O O O Zr Zr O O Sr Sr O O O O Zr Zr O O", "substrate_atoms": 78, "positions_from_the_learned_potential_A": [[-5.86, 2.75, 8.1], [-3.9, 1.4, 8.09], [-7.81, 0.0, 10.02], [-5.86, 4.15, 10.02], [-5.86, 2.77, 11.98], [-7.82, 1.38, 11.97], [-7.82, 0.0, 13.93], [-5.87, 4.15, 13.93], [-5.87, 2.77, 15.89], [-7.82, 1.38, 15.89], [-7.82, 5.53, 17.84], [-5.87, 4.15, 17.84], [-5.87, 2.77, 19.8], [-7.82, 1.38, 19.8], [-7.82, 0.0, 21.75], [-5.87, 4.15, 21.75], [-5.87, 2.77, 23.71], [-7.82, 1.38, 23.71], [-7.81, 5.53, 25.66], [-5.87, 4.12, 25.67], [-5.87, 2.75, 27.66], [-7.83, 1.34, 27.65], [-7.94, 0.12, 29.7], [-5.86, 4.55, 29.22], [-5.86, 3.64, 6.85], [-3.9, 0.52, 6.88], [-1.95, 2.75, 8.1], [-11.72, 1.4, 8.09], [-3.9, 0.0, 10.02], [-1.95, 4.15, 10.02], [-1.95, 2.77, 11.98], [-3.91, 1.38, 11.97], [-3.91, 0.0, 13.93], [-1.96, 4.15, 13.93], [-1.96, 2.77, 15.89], [-3.91, 1.38, 15.89], [-3.91, 5.53, 17.84], [-1.96, 4.15, 17.84], [-1.96, 2.77, 19.8], [-3.91, 1.38, 19.8], [-3.91, 0.0, 21.75], [-1.96, 4.15, 21.75], [-1.96, 2.77, 23.71], [-3.91, 1.38, 23.71], [-3.92, 5.52, 25.66], [-1.96, 4.14, 25.69], [-1.98, 2.75, 27.66], [-3.92, 1.35, 27.63], [-3.8, 0.16, 29.69], [-1.91, 4.13, 29.64], [-1.95, 3.64, 6.85], [-11.72, 0.52, 6.88], [-9.77, 2.75, 8.1], [-7.81, 1.4, 8.09], [-11.72, 0.0, 10.02], [-9.77, 4.15, 10.02], [-9.77, 2.77, 11.98], [-11.73, 1.38, 11.97], [0.0, 0.0, 13.93], [-9.78, 4.15, 13.93], [-9.78, 2.77, 15.89], [0.0, 1.38, 15.89], [0.0, 5.53, 17.84], [-9.78, 4.15, 17.84], [-9.78, 2.77, 19.8], [0.0, 1.38, 19.8], [0.0, 0.0, 21.75], [-9.78, 4.15, 21.75], [-9.78, 2.77, 23.71], [0.0, 1.38, 23.71], [-0.0, 5.53, 25.65], [-9.78, 4.14, 25.69], [-9.76, 2.73, 27.63], [-0.01, 1.4, 27.59], [-11.72, 0.01, 29.43], [-9.82, 4.09, 29.62], [-9.77, 3.64, 6.85], [-7.81, 0.52, 6.88], [-5.58, 1.89, 50.64], [-2.65, 4.56, 50.64], [-3.1, 2.15, 50.75], [-0.16, 4.3, 50.75], [-4.07, 0.12, 48.95], [-1.14, 0.79, 48.96], [-5.85, 4.61, 48.72], [-2.92, 1.83, 48.72], [-1.79, 3.56, 48.43], [-4.72, 2.89, 48.44], [-0.24, 1.89, 46.59], [-3.17, 4.56, 46.59], [-2.8, 1.49, 46.6], [-5.74, 4.96, 46.6], [-4.65, 2.96, 44.84], [-1.72, 3.49, 44.83], [-2.93, 1.84, 44.53], [-5.86, 4.61, 44.53], [-1.2, 0.73, 44.22], [-4.13, 0.19, 44.23], [-5.63, 1.78, 42.45], [-2.69, 4.66, 42.45], [-3.06, 2.22, 42.45], [-0.11, 4.24, 42.45], [-4.14, 0.19, 40.67], [-1.2, 0.73, 40.68], [-5.86, 4.61, 40.37], [-2.93, 1.84, 40.37], [-1.72, 3.49, 40.06], [-4.66, 2.95, 40.05], [-0.23, 1.9, 38.28], [-3.16, 4.55, 38.28], [-2.8, 1.47, 38.29], [-5.75, 4.97, 38.28], [-4.63, 2.96, 36.5], [-1.7, 3.48, 36.54], [-2.92, 1.84, 36.22], [-5.87, 4.63, 36.21], [-1.2, 0.68, 35.95], [-4.12, 0.21, 35.95], [-5.64, 1.86, 34.17], [-2.79, 4.66, 34.15], [-2.78, 2.2, 34.13], [-0.11, 4.15, 34.03], [-4.3, 0.42, 32.71], [-1.35, 0.54, 32.48], [-5.81, 4.65, 32.11], [-2.98, 1.8, 32.07], [-1.66, 3.37, 31.14], [-4.41, 3.18, 32.16], [-11.45, 1.89, 50.64], [-8.51, 4.56, 50.64], [-8.96, 2.15, 50.75], [-6.03, 4.3, 50.75], [-9.94, 0.12, 48.95], [-7.01, 0.79, 48.96], [-11.72, 4.61, 48.72], [-8.78, 1.83, 48.72], [-7.66, 3.56, 48.43], [-10.59, 2.89, 48.44], [-6.1, 1.89, 46.59], [-9.04, 4.56, 46.59], [-8.67, 1.49, 46.6], [-11.6, 4.96, 46.6], [-10.52, 2.96, 44.84], [-7.59, 3.49, 44.83], [-8.79, 1.84, 44.53], [-11.73, 4.61, 44.53], [-7.07, 0.73, 44.22], [-10.0, 0.19, 44.23], [-11.5, 1.78, 42.45], [-8.56, 4.66, 42.45], [-8.93, 2.22, 42.45], [-5.97, 4.24, 42.45], [-10.0, 0.19, 40.67], [-7.07, 0.73, 40.68], [-11.73, 4.61, 40.37], [-8.8, 1.84, 40.37], [-7.59, 3.49, 40.06], [-10.52, 2.95, 40.05], [-6.09, 1.9, 38.28], [-9.03, 4.55, 38.28], [-8.66, 1.47, 38.29], [-11.61, 4.97, 38.28], [-10.54, 2.93, 36.53], [-7.61, 3.5, 36.49], [-8.81, 1.84, 36.2], [-11.73, 4.58, 36.22], [-7.08, 0.75, 35.93], [-10.02, 0.18, 35.9], [-11.58, 1.73, 34.21], [-8.53, 4.67, 34.15], [-9.05, 2.26, 34.11], [-5.92, 4.28, 34.21], [-10.17, 0.4, 32.51], [-7.17, 0.63, 32.69], [-11.65, 4.73, 32.04], [-8.62, 1.85, 32.1], [-7.43, 3.41, 32.13], [-10.11, 3.3, 31.1]], "relaxed_positions_A": [[-5.86, 2.75, 8.1], [-3.9, 1.4, 8.09], [-7.81, 0.0, 10.02], [-5.86, 4.15, 10.02], [-5.86, 2.77, 11.98], [-7.82, 1.38, 11.97], [-7.82, 0.0, 13.93], [-5.87, 4.15, 13.93], [-5.87, 2.77, 15.89], [-7.82, 1.38, 15.89], [-7.82, 5.53, 17.84], [-5.87, 4.15, 17.84], [-5.87, 2.77, 19.8], [-7.82, 1.38, 19.8], [-7.82, 0.0, 21.75], [-5.87, 4.15, 21.75], [-5.87, 2.77, 23.71], [-7.82, 1.38, 23.71], [-7.81, 5.53, 25.67], [-5.86, 4.14, 25.64], [-5.86, 2.78, 27.65], [-7.81, 1.35, 27.64], [-7.95, 0.15, 29.74], [-5.87, 4.65, 29.12], [-5.86, 3.64, 6.85], [-3.9, 0.52, 6.88], [-1.95, 2.75, 8.1], [-11.72, 1.4, 8.09], [-3.9, 0.0, 10.02], [-1.95, 4.15, 10.02], [-1.95, 2.77, 11.98], [-3.91, 1.38, 11.97], [-3.91, 0.0, 13.93], [-1.96, 4.15, 13.93], [-1.96, 2.77, 15.89], [-3.91, 1.38, 15.89], [-3.91, 5.53, 17.84], [-1.96, 4.15, 17.84], [-1.96, 2.77, 19.8], [-3.91, 1.38, 19.8], [-3.91, 0.0, 21.75], [-1.96, 4.15, 21.75], [-1.96, 2.77, 23.71], [-3.91, 1.38, 23.71], [-3.92, 5.53, 25.67], [-1.96, 4.13, 25.7], [-1.95, 2.75, 27.68], [-3.92, 1.36, 27.63], [-3.78, 0.17, 29.72], [-1.89, 4.15, 29.63], [-1.95, 3.64, 6.85], [-11.72, 0.52, 6.88], [-9.77, 2.75, 8.1], [-7.81, 1.4, 8.09], [-11.72, 0.0, 10.02], [-9.77, 4.15, 10.02], [-9.77, 2.77, 11.98], [-11.73, 1.38, 11.97], [0.0, 0.0, 13.93], [-9.78, 4.15, 13.93], [-9.78, 2.77, 15.89], [0.0, 1.38, 15.89], [0.0, 5.53, 17.84], [-9.78, 4.15, 17.84], [-9.78, 2.77, 19.8], [0.0, 1.38, 19.8], [0.0, 0.0, 21.75], [-9.78, 4.15, 21.75], [-9.78, 2.77, 23.71], [0.0, 1.38, 23.71], [0.0, 5.51, 25.64], [-9.76, 4.14, 25.7], [-9.77, 2.74, 27.67], [0.0, 1.39, 27.55], [-11.72, 0.04, 29.43], [-9.83, 4.12, 29.62], [-9.77, 3.64, 6.85], [-7.81, 0.52, 6.88], [-5.59, 1.94, 50.66], [-2.66, 4.62, 50.65], [-3.11, 2.2, 50.76], [-0.17, 4.36, 50.77], [-4.08, 0.18, 48.97], [-1.15, 0.85, 48.97], [-5.86, 4.67, 48.73], [-2.93, 1.89, 48.73], [-1.8, 3.61, 48.45], [-4.73, 2.95, 48.45], [-0.25, 1.95, 46.61], [-3.18, 4.61, 46.6], [-2.81, 1.54, 46.61], [-5.75, 5.02, 46.61], [-4.66, 3.01, 44.86], [-1.73, 3.55, 44.85], [-2.94, 1.9, 44.54], [-5.87, 4.66, 44.54], [-1.21, 0.78, 44.23], [-4.14, 0.24, 44.24], [-5.64, 1.84, 42.46], [-2.7, 4.72, 42.46], [-3.07, 2.27, 42.46], [-0.12, 4.3, 42.46], [-4.15, 0.25, 40.69], [-1.21, 0.78, 40.7], [-5.87, 4.66, 40.38], [-2.94, 1.9, 40.38], [-1.73, 3.55, 40.08], [-4.67, 3.01, 40.07], [-0.24, 1.96, 38.3], [-3.17, 4.6, 38.3], [-2.81, 1.52, 38.3], [-5.76, 5.03, 38.3], [-4.64, 3.02, 36.51], [-1.7, 3.53, 36.57], [-2.92, 1.9, 36.22], [-5.87, 4.69, 36.23], [-1.2, 0.73, 35.96], [-4.13, 0.26, 35.96], [-5.66, 1.94, 34.19], [-2.8, 4.72, 34.16], [-2.78, 2.27, 34.15], [-0.11, 4.19, 34.04], [-4.31, 0.51, 32.74], [-1.36, 0.59, 32.5], [-5.81, 4.73, 32.14], [-2.99, 1.86, 32.08], [-1.66, 3.41, 31.14], [-4.41, 3.27, 32.14], [-11.46, 1.94, 50.66], [-8.52, 4.62, 50.65], [-8.97, 2.2, 50.76], [-6.04, 4.36, 50.77], [-9.95, 0.18, 48.97], [-7.02, 0.85, 48.97], [-11.73, 4.67, 48.73], [-8.79, 1.89, 48.73], [-7.67, 3.61, 48.45], [-10.6, 2.95, 48.45], [-6.11, 1.95, 46.61], [-9.05, 4.61, 46.6], [-8.68, 1.54, 46.61], [-11.61, 5.02, 46.61], [-10.53, 3.01, 44.86], [-7.6, 3.55, 44.85], [-8.8, 1.9, 44.54], [-11.74, 4.66, 44.54], [-7.08, 0.78, 44.23], [-10.01, 0.24, 44.24], [-11.51, 1.84, 42.46], [-8.57, 4.72, 42.46], [-8.94, 2.27, 42.46], [-5.98, 4.3, 42.46], [-10.01, 0.25, 40.69], [-7.08, 0.78, 40.7], [-11.74, 4.66, 40.38], [-8.81, 1.9, 40.38], [-7.6, 3.55, 40.08], [-10.53, 3.01, 40.07], [-6.1, 1.96, 38.3], [-9.04, 4.6, 38.3], [-8.67, 1.52, 38.3], [-11.62, 5.03, 38.3], [-10.55, 2.99, 36.56], [-7.61, 3.56, 36.5], [-8.82, 1.9, 36.21], [-11.73, 4.64, 36.24], [-7.09, 0.81, 35.94], [-10.02, 0.23, 35.91], [-11.59, 1.78, 34.22], [-8.54, 4.73, 34.16], [-9.05, 2.33, 34.12], [-5.92, 4.36, 34.21], [-10.17, 0.46, 32.52], [-7.18, 0.7, 32.72], [-11.66, 4.78, 32.06], [-8.63, 1.91, 32.11], [-7.41, 3.45, 32.11], [-10.1, 3.36, 31.12]], "largest_force_eV_per_A": 0.036}, "notes_on_the_results": {"warnings": ["Alone, the slab of SiGe has states deep in its gap, as a face that isn't fully reconstructed does. Its bare levels, the dipole and the work may therefore be far from a real surface's, and so may the line-up where the crystals hardly bond.", "In the slab of SrZrO₃, the elements' potentials have shifted from the bulk's by amounts that differ by 0.25 eV, and their mean places its edges."]}, "run_times": ["structure search with the learned potential PET-MAD and D3 (178 atoms): 416 s on 16 vCPUs (AMD EPYC).", "r²SCAN+rVV10 potentials and edges of a bulk crystal in our DFT code, 2 runs (2 to 20 atoms): 3 to 7 s each on 16 vCPUs (AMD EPYC).", "HSE06 band edges of a bulk crystal in our DFT code (2 atoms): 4 s on 16 vCPUs (AMD EPYC).", "HSE06 band edges of a bulk crystal in our DFT code (20 atoms): 8 s on 60 vCPUs (AMD EPYC).", "r²SCAN+rVV10 relaxation of a slab in our DFT code, 5 runs (78 to 178 atoms): 94 to 1,278 s each on 16 vCPUs (AMD EPYC).", "r²SCAN+rVV10 single point of a slab in our DFT code, 5 runs (78 to 178 atoms): 43 to 324 s each on 16 vCPUs (AMD EPYC, Intel Xeon)."]}